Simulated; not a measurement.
{"series": "The size of Cd on a site of Ge in crystals with a gap, at the charge -1", "what_changes": "the host", "about": "These values are gathered from the members' own records, and the series may have further members that aren't given here. A pair of members is compared in the methods that have both. The methods disagree on it if two put it in opposite orders, each by more than any stated margin, and it's otherwise too close to tell if one is within that margin. Signs are counted likewise. A percentage is null where the mean size is within the margin. Agreement between methods doesn't show that they're right.", "quantities": [{"quantity": "the relaxation volume with the Fermi level tied to the valence band's edge, in Å³", "methods_and_checks": ["Plane-wave PAW DFT, from supercells' stresses, with each method on its own lattice. Against measurements, and as a share of their mean size, HSE06 missed the volumes of 12 dopants in Si, Ge, GaAs and diamond by 20% on average, the pressure shifts of 16 levels in Si, Ge, GaAs and InP by 19%, and the traceless dipoles of 6 defects in Si and diamond by 26%, with every clear sign right. Most of those levels' shifts are largely the band's own. No other host was checked, and so no oxide or nitride."], "members": [{"member": "germanium", "note": "This volume may depend on the supercell."}, {"member": "rutile GeO2", "HSE06": 13.7, "DD-r²SCAN": 13.2, "r²SCAN": 13.8}]}]}